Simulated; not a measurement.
{"material": "I222 Ag₂BaSnS₄(001) on P4₂/mmc PtS(101)", "family": "junctions of semiconductors and insulators", "design": {"substrate": "PtS", "film": "Ag2BaSnS4", "fit": 1}, "method": "One abrupt interface between two stoichiometric slabs in vacuum, at 0 K, with the film strained to the substrate. Indices are on the axes of each space group's standard setting. Each crystal was relaxed beforehand in r²SCAN+rVV10 in VASP. The learned potential PET-MAD ranked its faces and endings, and with D3 chose the arrangement, and but for magnetic metals and some other magnets set the film's thinning and inner displacements and each slab's far face, which DFT holds as they are. r²SCAN+rVV10 in our DFT code (PAW, 480 eV, dipole correction) relaxed up to 6 Å on each side of the interface, and the same atoms of each slab alone, for up to three pairs of endings. The values are those of the pair with the highest work of separation less the cost of its two cuts, which is the potential's less what the bare slabs gain in DFT. Band edges are those of the unstrained bulk crystals in HSE06, plus any spin–orbit shift from r²SCAN in VASP, lined up by the atoms' potentials in each slab's middle, and followed to the interface along any field there.", "check_against_measurements": {"summary": "The valence offsets were compared with published measurements on 103 pairs, whatever face was measured, and the conduction offsets on 40, many of them derived from measured gaps. They were 0.91 and 0.93 eV off (root mean square). Half of the valence offsets were within 0.38 eV, but 19 missed by over 1 eV, and the worst by 3.9 eV. Sorted afterwards, those with a face that is said to be made neutral by a partly filled plane, or with a warning of a field, did no better than predicting no change, and those with a gap of over 6 eV were about 1.2 eV off. The work and the dipole are unchecked. About a fifth of the library was added after this comparison: most of its magnets, ordered alloys and semimetals, every crystal of over 24 atoms, and those with Pr, Nd or a noble gas.", "properties": {"valence offset": {"bar": "missed, with a mean error in a change of 0.92 eV, against a bar of 0.35 and 1.76 for predicting no change", "least_change_taken_as_resolved": "0.95 eV"}, "conduction offset": {"bar": "missed, with a mean error in a change of 0.70 eV, against a bar of 0.35 and 1.42 for predicting no change", "least_change_taken_as_resolved": "0.95 eV"}}}, "warnings": ["Nothing tests how far the two crystals would react in time, or whether this interface could be grown. Other faces, endings or oxygen contents can give very different values."], "substrate": {"formula": "PtS", "space_group": "P4_2/mmc", "lattice_lengths_A": [3.476, 3.476, 6.121], "face": "(101)", "cells_in_the_ending": 1, "outer_planes_before_relaxing": "S, Pt₂ at 0.8 Å, S at 1.5 Å", "on_the_relaxed_bare_face": "each element's outermost atom lies at a depth of 0.0 Å for S and 0.8 Å for Pt", "hse06_gap_eV": 1.57, "r2scan_rvv10_gap_without_spin_orbit_coupling_eV": 0.8, "spin_orbit_coupling_included": true, "bare_ionisation_energy_eV": 6.04, "bare_electron_affinity_eV": 4.48}, "film": {"formula": "Ag2BaSnS4", "space_group": "I222", "lattice_lengths_A": [6.845, 7.15, 8.089], "face": "(001)", "cells_in_the_ending": 1, "outer_planes_before_relaxing": "AgS₂, BaSn at 1.5 Å, AgS₂ at 3.0 Å", "on_the_relaxed_bare_face": "each element's outermost atom lies at a depth of 0.0 Å for S, 0.1 Å for Ag, 1.2 Å for Sn and 1.5 Å for Ba", "note": "The lattice lengths are the unstrained crystal's, and the bare levels the strained film's.", "hse06_gap_eV": 1.32, "r2scan_rvv10_gap_without_spin_orbit_coupling_eV": 0.72, "spin_orbit_coupling_included": true, "bare_ionisation_energy_eV": 5.14, "bare_electron_affinity_eV": 3.81}, "fit": "1 cell of Ag₂BaSnS₄(001) on 2 of PtS(101), with [100] along [010], in 48.9 Å² and 112 atoms; the film is strained by +1.6% and −1.6% in the plane and −0.1% along its normal", "values": {"valence_offset_eV": 0.45, "conduction_offset_eV": 0.2, "work_of_separation_J_per_m2": 0.91, "shortest_distance_across_A": 2.33, "interface_dipole_eV": -0.46, "alignment": "staggered (type II), with the lower conduction edge in PtS and the higher valence edge in Ag₂BaSnS₄"}, "standard_errors": {}, "definitions": {"valence_offset_eV": "The film's valence edge less the substrate's.", "conduction_offset_eV": "The film's conduction edge less the substrate's.", "work_of_separation_J_per_m2": "The energy to part the interface into two relaxed slabs, with the film still strained.", "shortest_distance_across_A": "The shortest distance between an atom of the substrate and one of the film.", "interface_dipole_eV": "How far joining raises the film's levels against the substrate's, from where a common vacuum level puts them."}, "search": ["the learned potential PET-MAD, with D3's dispersion, relaxed 32 placings, and has a work of separation of 1.01 J/m² for this one", "PtS ends, before relaxing and in one cell of its face, in S, Pt₂ at 0.8 Å, S at 1.5 Å", "Ag₂BaSnS₄ ends, before relaxing and in one cell of its face, in AgS₂, BaSn at 1.5 Å, AgS₂ at 3.0 Å", "Ag₂BaSnS₄ is chiral, and the search may have laid it in either hand"], "other_endings": [], "bonding": "shortest distance across 2.33 Å (S–Pt, the film's atom first); contacts within 1.17 times their covalent radii and 0.7 Å of both atoms' shortest: S–Pt 2.0 per nm² at 2.33 Å, Ag–Pt 4.1 per nm² at 2.90–3.19 Å, Ba–S 2.0 per nm² at 3.30 Å", "structure": {"cell_A": [[6.953, 0.0, 0.0], [0.0, 7.04, 0.0], [0.0, 0.0, 60.48]], "symbols": "S Pt Pt S S Pt Pt S S Pt Pt S S Pt Pt S S Pt Pt S S Pt Pt S S Pt Pt S S Pt Pt S S Pt Pt S S Pt Pt S S Pt Pt S S Pt Pt S S Pt Pt S S Pt Pt S S Pt Pt S S Pt Pt S Ag S S Ba Sn S S Ag Ag S S Ba Sn S S Ag Ag S S Ba Sn S S Ag Ag S S Ba Sn S S Ag Ag S S Ba Sn S S Ag Ag S S Ba Sn S S Ag", "substrate_atoms": 64, "positions_from_the_learned_potential_A": [[6.95, 3.45, 6.68], [1.74, 2.14, 7.47], [0.0, 5.55, 7.49], [0.0, 0.76, 8.13], [0.0, 5.12, 9.69], [1.74, 3.78, 10.4], [0.0, 0.27, 10.41], [0.0, 2.45, 11.16], [0.0, 6.83, 12.67], [1.74, 5.5, 13.43], [0.0, 1.98, 13.43], [0.0, 4.16, 14.18], [0.0, 1.5, 15.69], [1.74, 0.17, 16.45], [0.0, 3.69, 16.45], [0.0, 5.88, 17.2], [0.0, 3.22, 18.72], [1.74, 1.89, 19.47], [0.0, 5.41, 19.47], [0.0, 0.56, 20.23], [0.0, 4.94, 21.74], [1.74, 3.61, 22.49], [0.0, 0.09, 22.49], [0.0, 2.28, 23.25], [0.02, 6.65, 24.77], [1.74, 5.32, 25.55], [0.03, 1.81, 25.53], [0.0, 3.98, 26.33], [0.07, 1.3, 27.78], [1.81, 6.92, 28.42], [0.12, 3.52, 28.59], [0.07, 5.7, 29.32], [3.48, 3.45, 6.68], [5.21, 2.14, 7.47], [3.48, 5.55, 7.49], [3.48, 0.76, 8.13], [3.48, 5.12, 9.69], [5.22, 3.78, 10.4], [3.48, 0.27, 10.41], [3.48, 2.45, 11.16], [3.48, 6.83, 12.67], [5.21, 5.5, 13.43], [3.48, 1.98, 13.43], [3.48, 4.16, 14.18], [3.48, 1.5, 15.69], [5.21, 0.17, 16.45], [3.48, 3.69, 16.45], [3.48, 5.88, 17.2], [3.48, 3.22, 18.72], [5.21, 1.89, 19.47], [3.48, 5.41, 19.47], [3.48, 0.56, 20.23], [3.48, 4.94, 21.74], [5.21, 3.61, 22.49], [3.48, 0.09, 22.49], [3.48, 2.28, 23.25], [3.48, 6.63, 24.75], [5.23, 5.34, 25.57], [3.49, 1.78, 25.48], [3.5, 3.96, 26.23], [3.55, 1.21, 27.7], [5.3, 6.91, 28.39], [3.51, 3.4, 28.44], [3.54, 5.53, 29.18], [6.07, 5.73, 53.71], [4.13, 4.36, 53.8], [1.05, 0.06, 53.8], [6.06, 2.2, 52.3], [2.58, 5.73, 52.56], [3.94, 0.09, 51.1], [1.23, 4.32, 51.11], [6.06, 5.73, 50.72], [2.58, 2.21, 50.06], [0.5, 0.79, 49.74], [4.67, 3.61, 49.74], [2.58, 5.72, 48.39], [6.06, 2.2, 48.39], [0.52, 3.59, 47.02], [4.65, 0.81, 47.03], [2.59, 2.2, 46.86], [6.06, 5.72, 45.88], [3.99, 4.33, 45.72], [1.18, 0.07, 45.72], [6.06, 2.2, 44.35], [2.58, 5.72, 44.35], [3.99, 0.07, 42.98], [1.18, 4.33, 42.99], [6.06, 5.72, 42.82], [2.59, 2.2, 41.84], [0.52, 0.81, 41.68], [4.65, 3.59, 41.68], [2.58, 5.72, 40.31], [6.06, 2.2, 40.31], [0.52, 3.59, 38.94], [4.65, 0.81, 38.95], [2.59, 2.2, 38.78], [6.06, 5.72, 37.8], [3.99, 4.33, 37.64], [1.18, 0.07, 37.64], [6.06, 2.2, 36.27], [2.58, 5.72, 36.27], [3.99, 0.05, 34.9], [1.19, 4.31, 34.91], [6.07, 5.73, 34.7], [2.68, 2.19, 33.83], [0.57, 0.82, 33.71], [4.73, 3.66, 33.55], [2.43, 5.65, 32.18], [6.06, 2.09, 32.28], [0.74, 3.18, 30.82], [4.65, 0.62, 31.11], [2.72, 1.93, 30.75]], "relaxed_positions_A": [[6.95, 3.45, 6.68], [1.74, 2.14, 7.47], [0.0, 5.55, 7.49], [0.0, 0.76, 8.13], [0.0, 5.12, 9.69], [1.74, 3.78, 10.4], [0.0, 0.27, 10.41], [0.0, 2.45, 11.16], [0.0, 6.83, 12.67], [1.74, 5.5, 13.43], [0.0, 1.98, 13.43], [0.0, 4.16, 14.18], [0.0, 1.5, 15.69], [1.74, 0.17, 16.45], [0.0, 3.69, 16.45], [0.0, 5.88, 17.2], [0.0, 3.22, 18.72], [1.74, 1.89, 19.47], [0.0, 5.41, 19.47], [0.0, 0.56, 20.23], [0.0, 4.94, 21.74], [1.74, 3.61, 22.49], [0.0, 0.09, 22.49], [0.0, 2.28, 23.25], [0.02, 6.66, 24.78], [1.75, 5.33, 25.58], [0.04, 1.82, 25.54], [0.01, 3.99, 26.35], [0.09, 1.32, 27.79], [1.83, 6.94, 28.43], [0.13, 3.55, 28.61], [0.08, 5.73, 29.33], [3.48, 3.45, 6.68], [5.21, 2.14, 7.47], [3.48, 5.55, 7.49], [3.48, 0.76, 8.13], [3.48, 5.12, 9.69], [5.22, 3.78, 10.4], [3.48, 0.27, 10.41], [3.48, 2.45, 11.16], [3.48, 6.83, 12.67], [5.21, 5.5, 13.43], [3.48, 1.98, 13.43], [3.48, 4.16, 14.18], [3.48, 1.5, 15.69], [5.21, 0.17, 16.45], [3.48, 3.69, 16.45], [3.48, 5.88, 17.2], [3.48, 3.22, 18.72], [5.21, 1.89, 19.47], [3.48, 5.41, 19.47], [3.48, 0.56, 20.23], [3.48, 4.94, 21.74], [5.21, 3.61, 22.49], [3.48, 0.09, 22.49], [3.48, 2.28, 23.25], [3.49, 6.65, 24.76], [5.24, 5.34, 25.6], [3.49, 1.8, 25.5], [3.5, 3.97, 26.26], [3.57, 1.24, 27.72], [5.32, 6.92, 28.36], [3.53, 3.43, 28.45], [3.57, 5.56, 29.16], [6.05, 5.74, 53.77], [4.11, 4.38, 53.86], [1.04, 0.08, 53.86], [6.04, 2.22, 52.36], [2.57, 5.74, 52.62], [3.92, 0.1, 51.16], [1.21, 4.33, 51.17], [6.05, 5.74, 50.78], [2.57, 2.22, 50.11], [0.48, 0.81, 49.8], [4.66, 3.63, 49.8], [2.57, 5.73, 48.45], [6.04, 2.22, 48.45], [0.5, 3.6, 47.08], [4.64, 0.82, 47.08], [2.57, 2.22, 46.92], [6.05, 5.73, 45.94], [3.98, 4.35, 45.78], [1.16, 0.08, 45.78], [6.04, 2.21, 44.41], [2.57, 5.73, 44.41], [3.98, 0.08, 43.04], [1.16, 4.34, 43.04], [6.05, 5.73, 42.88], [2.57, 2.21, 41.9], [0.5, 0.83, 41.74], [4.64, 3.6, 41.74], [2.57, 5.73, 40.37], [6.04, 2.22, 40.37], [0.5, 3.6, 39.0], [4.64, 0.82, 39.0], [2.57, 2.22, 38.84], [6.05, 5.73, 37.86], [3.98, 4.35, 37.7], [1.16, 0.08, 37.7], [6.04, 2.21, 36.33], [2.57, 5.73, 36.33], [3.97, 0.06, 34.94], [1.18, 4.32, 34.97], [6.07, 5.74, 34.79], [2.68, 2.2, 33.87], [0.56, 0.84, 33.74], [4.71, 3.68, 33.58], [2.41, 5.64, 32.25], [6.03, 2.11, 32.33], [0.67, 3.21, 30.85], [4.59, 0.65, 31.19], [2.65, 1.92, 30.75]], "largest_force_eV_per_A": 0.021}, "run_times": ["structure search with the learned potential PET-MAD and D3 (112 atoms): 266 s on 16 vCPUs (AMD EPYC).", "r²SCAN+rVV10 potentials and edges of a bulk crystal in our DFT code, 2 runs (4 to 8 atoms): 7 to 8 s each on 16 vCPUs (AMD EPYC, Intel Xeon).", "HSE06 band edges of a bulk crystal in our DFT code, 2 runs (4 to 8 atoms): 8 to 9 s each on 16 vCPUs (AMD EPYC, Intel Xeon).", "r²SCAN+rVV10 relaxation of a slab in our DFT code, 3 runs (48 to 112 atoms): 31 to 175 s each on 16 vCPUs (AMD EPYC, Intel Xeon).", "r²SCAN+rVV10 single point of a slab in our DFT code, 3 runs (48 to 112 atoms): 53 to 247 s each on 16 vCPUs (Intel Xeon)."]}